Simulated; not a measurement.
{"formula": "SrGeV2O8", "space_group": "C2/c", "property": "infrared spectrum", "method": {"name": "r²SCAN, from the harmonic vibrations at Γ and the Born charges", "program": "dft", "known_error": "In our tests of r²SCAN on 200 measured infrared and Raman lines of 41 crystals, half of the frequencies were within 1.6% and nine in ten within 7%, soft ones worst, but no intensity was compared with a measurement."}, "notes": ["By symmetry, the optical modes are 16Ag + 17Bg, seen in Raman spectra alone; and 18Au + 18Bu, seen in infrared spectra alone.", "Only a few kinds of bond are examined in naming a mode's motion, so it may also stretch others.", "The lines are at their harmonic, transverse frequencies. Stability away from Γ wasn't calculated. Intensities are areas, averaged over directions and for a mole of the formula as it's written. A relative one has the largest as 100, and is null where symmetry forbids the line. Brackets give the direction of the field that is absorbed. Only the main shares of the kinetic energy are given.", "The remaining notes are on the crystal's structure and ground state.", "In our tests on thirteen oxides of pentavalent V, the gap in r²SCAN was from 13% narrower than the measured one to 30% wider, and more often wider."], "values": {"infrared_active_lines": 36, "strongest_line_cm-1": 732, "its_intensity_km_per_mol": 2817, "total_intensity_km_per_mol": 10492, "highest_polar_longitudinal_frequency_cm-1": 1021, "lines": [{"frequency_cm-1": 74, "symmetry": "Ag", "relative_intensity": null, "raman_active": true, "kinetic_energy": "Sr 64%, O 26%"}, {"frequency_cm-1": 85, "symmetry": "Bg", "relative_intensity": null, "raman_active": true, "kinetic_energy": "O 57%, V 24%, Sr 19%", "motion": "shifts VO₄ groups"}, {"frequency_cm-1": 89, "symmetry": "Bu (⊥ b)", "relative_intensity": 2, "raman_active": false, "kinetic_energy": "Sr 72%"}, {"frequency_cm-1": 104, "symmetry": "Bg", "relative_intensity": null, "raman_active": true, "kinetic_energy": "Sr 82%"}, {"frequency_cm-1": 105, "symmetry": "Bu (⊥ b)", "relative_intensity": 0, "raman_active": false, "kinetic_energy": "Ge 37%, O 37%, V 26%"}, {"frequency_cm-1": 113, "symmetry": "Au (∥ b)", "relative_intensity": 1, "raman_active": false, "kinetic_energy": "Sr 44%, O 31%, Ge 15%"}, {"frequency_cm-1": 129, "symmetry": "Au (∥ b)", "relative_intensity": 0, "raman_active": false, "kinetic_energy": "O 39%, Sr 26%, Ge 21%"}, {"frequency_cm-1": 135, "symmetry": "Ag", "relative_intensity": null, "raman_active": true, "kinetic_energy": "O 60%, V 38%", "motion": "shifts VO₄ groups"}, {"frequency_cm-1": 143, "symmetry": "Bg", "relative_intensity": null, "raman_active": true, "kinetic_energy": "O 79%, V 17%", "motion": "turns VO₄ groups"}, {"frequency_cm-1": 154, "symmetry": "Bg", "relative_intensity": null, "raman_active": true, "kinetic_energy": "Sr 90%"}, {"frequency_cm-1": 154, "symmetry": "Ag", "relative_intensity": null, "raman_active": true, "kinetic_energy": "O 62%, Sr 29%"}, {"frequency_cm-1": 158, "symmetry": "Au (∥ b)", "relative_intensity": 0, "raman_active": false, "kinetic_energy": "O 44%, V 43%", "motion": "shifts VO₄ groups"}, {"frequency_cm-1": 160, "symmetry": "Bu (⊥ b)", "relative_intensity": 7, "raman_active": false, "kinetic_energy": "Sr 51%, O 35%"}, {"frequency_cm-1": 181, "symmetry": "Bg", "relative_intensity": null, "raman_active": true, "kinetic_energy": "O 57%, V 40%", "motion": "shifts VO₄ groups"}, {"frequency_cm-1": 186, "symmetry": "Au (∥ b)", "relative_intensity": 0, "raman_active": false, "kinetic_energy": "O 70%, Ge 24%", "motion": "turns VO₄ groups"}, {"frequency_cm-1": 192, "symmetry": "Bu (⊥ b)", "relative_intensity": 0, "raman_active": false, "kinetic_energy": "O 85%", "motion": "turns VO₄ groups"}, {"frequency_cm-1": 195, "symmetry": "Ag", "relative_intensity": null, "raman_active": true, "kinetic_energy": "O 64%, V 33%", "motion": "shifts VO₄ groups"}, {"frequency_cm-1": 207, "symmetry": "Bu (⊥ b)", "relative_intensity": 0, "raman_active": false, "kinetic_energy": "O 59%, Sr 23%, Ge 18%"}, {"frequency_cm-1": 215, "symmetry": "Au (∥ b)", "relative_intensity": 0, "raman_active": false, "kinetic_energy": "Ge 48%, O 43%"}, {"frequency_cm-1": 218, "symmetry": "Ag", "relative_intensity": null, "raman_active": true, "kinetic_energy": "O 68%, V 31%"}, {"frequency_cm-1": 223, "symmetry": "Bg", "relative_intensity": null, "raman_active": true, "kinetic_energy": "O 67%, V 33%"}, {"frequency_cm-1": 239, "symmetry": "Au (∥ b)", "relative_intensity": 3, "raman_active": false, "kinetic_energy": "O 65%, Ge 22%"}, {"frequency_cm-1": 252, "symmetry": "Bu (⊥ b)", "relative_intensity": 11, "raman_active": false, "kinetic_energy": "Ge 47%, O 29%, V 23%"}, {"frequency_cm-1": 263, "symmetry": "Au (∥ b)", "relative_intensity": 1, "raman_active": false, "kinetic_energy": "O 70%, Ge 20%"}, {"frequency_cm-1": 263, "symmetry": "Bg", "relative_intensity": null, "raman_active": true, "kinetic_energy": "O 88%", "motion": "turns VO₄ groups"}, {"frequency_cm-1": 265, "symmetry": "Bu (⊥ b)", "relative_intensity": 0, "raman_active": false, "kinetic_energy": "O 78%, V 17%", "motion": "turns VO₄ groups"}, {"frequency_cm-1": 272, "symmetry": "Ag", "relative_intensity": null, "raman_active": true, "kinetic_energy": "O 97%", "motion": "bends VO₄ groups"}, {"frequency_cm-1": 281, "symmetry": "Bg", "relative_intensity": null, "raman_active": true, "kinetic_energy": "O 86%"}, {"frequency_cm-1": 287, "symmetry": "Bu (⊥ b)", "relative_intensity": 3, "raman_active": false, "kinetic_energy": "O 61%, Ge 38%"}, {"frequency_cm-1": 291, "symmetry": "Au (∥ b)", "relative_intensity": 32, "raman_active": false, "kinetic_energy": "Ge 47%, O 45%"}, {"frequency_cm-1": 320, "symmetry": "Ag", "relative_intensity": null, "raman_active": true, "kinetic_energy": "O 86%", "motion": "turns VO₄ groups"}, {"frequency_cm-1": 330, "symmetry": "Au (∥ b)", "relative_intensity": 0, "raman_active": false, "kinetic_energy": "O 69%, V 20%", "motion": "bends VO₄ groups"}, {"frequency_cm-1": 336, "symmetry": "Au (∥ b)", "relative_intensity": 5, "raman_active": false, "kinetic_energy": "O 85%", "motion": "bends VO₄ groups"}, {"frequency_cm-1": 338, "symmetry": "Ag", "relative_intensity": null, "raman_active": true, "kinetic_energy": "O 69%, V 31%"}, {"frequency_cm-1": 340, "symmetry": "Bu (⊥ b)", "relative_intensity": 7, "raman_active": false, "kinetic_energy": "O 81%, Ge 17%", "motion": "bends VO₄ groups"}, {"frequency_cm-1": 366, "symmetry": "Bu (⊥ b)", "relative_intensity": 0, "raman_active": false, "kinetic_energy": "O 75%", "motion": "bends VO₄ groups"}, {"frequency_cm-1": 369, "symmetry": "Bg", "relative_intensity": null, "raman_active": true, "kinetic_energy": "O 83%, V 17%", "motion": "bends VO₄ groups"}, {"frequency_cm-1": 378, "symmetry": "Au (∥ b)", "relative_intensity": 2, "raman_active": false, "kinetic_energy": "O 86%", "motion": "bends VO₄ groups"}, {"frequency_cm-1": 379, "symmetry": "Bu (⊥ b)", "relative_intensity": 6, "raman_active": false, "kinetic_energy": "O 51%, V 24%, Ge 24%", "motion": "bends VO₄ groups"}, {"frequency_cm-1": 381, "symmetry": "Ag", "relative_intensity": null, "raman_active": true, "kinetic_energy": "O 84%, V 16%", "motion": "bends VO₄ groups"}, {"frequency_cm-1": 409, "symmetry": "Ag", "relative_intensity": null, "raman_active": true, "kinetic_energy": "O 95%", "motion": "bends VO₄ groups"}, {"frequency_cm-1": 417, "symmetry": "Bu (⊥ b)", "relative_intensity": 17, "raman_active": false, "kinetic_energy": "O 75%, Ge 20%"}, {"frequency_cm-1": 418, "symmetry": "Bg", "relative_intensity": null, "raman_active": true, "kinetic_energy": "O 89%", "motion": "bends VO₄ groups"}, {"frequency_cm-1": 426, "symmetry": "Bg", "relative_intensity": null, "raman_active": true, "kinetic_energy": "O 85%, V 15%", "motion": "bends VO₄ groups"}, {"frequency_cm-1": 432, "symmetry": "Ag", "relative_intensity": null, "raman_active": true, "kinetic_energy": "O 86%", "motion": "bends VO₄ groups"}, {"frequency_cm-1": 437, "symmetry": "Bg", "relative_intensity": null, "raman_active": true, "kinetic_energy": "O 95%", "motion": "bends VO₄ groups"}, {"frequency_cm-1": 441, "symmetry": "Au (∥ b)", "relative_intensity": 0, "raman_active": false, "kinetic_energy": "O 70%, Ge 23%", "motion": "bends VO₄ groups"}, {"frequency_cm-1": 478, "symmetry": "Ag", "relative_intensity": null, "raman_active": true, "kinetic_energy": "O 99%", "motion": "bends VO₄ groups"}, {"frequency_cm-1": 482, "symmetry": "Bu (⊥ b)", "relative_intensity": 6, "raman_active": false, "kinetic_energy": "O 71%, V 17%", "motion": "bends VO₄ groups"}, {"frequency_cm-1": 484, "symmetry": "Au (∥ b)", "relative_intensity": 0, "raman_active": false, "kinetic_energy": "O 64%, Ge 21%, V 15%", "motion": "bends VO₄ groups"}, {"frequency_cm-1": 501, "symmetry": "Bg", "relative_intensity": null, "raman_active": true, "kinetic_energy": "O 82%, V 18%", "motion": "bends VO₄ groups"}, {"frequency_cm-1": 525, "symmetry": "Au (∥ b)", "relative_intensity": 0, "raman_active": false, "kinetic_energy": "O 78%", "motion": "bends VO₄ groups"}, {"frequency_cm-1": 527, "symmetry": "Bu (⊥ b)", "relative_intensity": 7, "raman_active": false, "kinetic_energy": "O 78%", "motion": "bends VO₄ groups"}, {"frequency_cm-1": 692, "symmetry": "Bg", "relative_intensity": null, "raman_active": true, "kinetic_energy": "O 66%, V 34%", "motion": "stretches V–O antisymmetrically"}, {"frequency_cm-1": 706, "symmetry": "Ag", "relative_intensity": null, "raman_active": true, "kinetic_energy": "O 65%, V 35%", "motion": "stretches V–O antisymmetrically"}, {"frequency_cm-1": 732, "symmetry": "Au (∥ b)", "relative_intensity": 100, "raman_active": false, "kinetic_energy": "O 68%, V 31%", "motion": "stretches V–O antisymmetrically"}, {"frequency_cm-1": 745, "symmetry": "Bu (⊥ b)", "relative_intensity": 2, "raman_active": false, "kinetic_energy": "O 68%, V 31%", "motion": "stretches V–O antisymmetrically"}, {"frequency_cm-1": 768, "symmetry": "Ag", "relative_intensity": null, "raman_active": true, "kinetic_energy": "O 72%, V 28%", "motion": "stretches V–O antisymmetrically"}, {"frequency_cm-1": 801, "symmetry": "Bu (⊥ b)", "relative_intensity": 55, "raman_active": false, "kinetic_energy": "O 81%, V 19%", "motion": "stretches V–O antisymmetrically"}, {"frequency_cm-1": 836, "symmetry": "Au (∥ b)", "relative_intensity": 0, "raman_active": false, "kinetic_energy": "O 82%, V 17%", "motion": "stretches V–O"}, {"frequency_cm-1": 855, "symmetry": "Bg", "relative_intensity": null, "raman_active": true, "kinetic_energy": "O 92%", "motion": "stretches V–O"}, {"frequency_cm-1": 889, "symmetry": "Bu (⊥ b)", "relative_intensity": 71, "raman_active": false, "kinetic_energy": "O 69%, V 31%", "motion": "stretches V–O antisymmetrically"}, {"frequency_cm-1": 909, "symmetry": "Au (∥ b)", "relative_intensity": 2, "raman_active": false, "kinetic_energy": "O 68%, V 32%", "motion": "stretches V–O antisymmetrically"}, {"frequency_cm-1": 935, "symmetry": "Bg", "relative_intensity": null, "raman_active": true, "kinetic_energy": "O 73%, V 27%", "motion": "stretches V–O antisymmetrically"}, {"frequency_cm-1": 938, "symmetry": "Au (∥ b)", "relative_intensity": 1, "raman_active": false, "kinetic_energy": "O 89%", "motion": "stretches V–O"}, {"frequency_cm-1": 944, "symmetry": "Ag", "relative_intensity": null, "raman_active": true, "kinetic_energy": "O 95%", "motion": "stretches V–O"}, {"frequency_cm-1": 950, "symmetry": "Bu (⊥ b)", "relative_intensity": 28, "raman_active": false, "kinetic_energy": "O 91%", "motion": "stretches V–O"}, {"frequency_cm-1": 972, "symmetry": "Ag", "relative_intensity": null, "raman_active": true, "kinetic_energy": "O 70%, V 30%", "motion": "stretches V–O antisymmetrically"}, {"frequency_cm-1": 1004, "symmetry": "Bg", "relative_intensity": null, "raman_active": true, "kinetic_energy": "O 82%, V 18%", "motion": "stretches V–O antisymmetrically"}]}, "structure": {"cell": {"a": 16.304, "b": 5.492, "c": 8.427, "beta": 119.12}, "sites": [["Sr", "4e", 0, 0.669, 0.25], ["Ge", "4c", 0.25, 0.25, 0], ["V", "8f", 0.1469, 0.2305, 0.2655], ["O", "8f", 0.0405, 0.28, 0.0954], ["O", "8f", 0.1444, 0.0536, 0.8613], ["O", "8f", 0.1686, 0.4755, 0.414], ["O", "8f", 0.2274, 0.225, 0.1954]], "relaxed_in": "r²SCAN", "starting_structure": "a guess, made by putting other elements into another crystal's structure, and relaxing or resizing it with learned potentials"}, "ground_state": {"method": "r²SCAN", "program": "dft", "energy_above_hull_meV_per_atom": 0, "magnetic_order": "none"}, "notes_on_the_results": {"notes": ["The Born charges, as means over directions and each element's atoms, are 2.66 for Sr, 5.12 for Ge, 3.69 for V and −1.90 for O. A line's dipole needn't follow from the mean Born charges, since their principal values run from 3.94 to 5.94 for Ge and from −3.88 to −0.75 for O."]}, "run_times": {"this_property": ["r²SCAN DFPT Γ-point phonons, permittivity and Born charges with their ground state (24 atoms, 36 k-points, further k-points of its own for the field's response): 83 s on 16 vCPUs (Intel Xeon)."]}}